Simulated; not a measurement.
{"material": "Pbcn ZnTa₂O₆(010) on Fm-3m KI(110)", "family": "junctions of semiconductors and insulators", "design": {"substrate": "KI", "film": "ZnTa2O6", "fit": 1}, "method": "Our DFT code. r²SCAN+rVV10 with PAW at 480 eV and a dipole correction, on two stoichiometric slabs that meet at one interface, in vacuum. A metal's slab is about 12 Å thick, and another's about 18 to 22 Å, or less in the densest crystals. The learned potential PET-MAD, with D3, thins the strained film, relaxes each slab's far face, and searches the placings of a few stored endings. It moves a magnetic metal, and some other magnets, only as a whole, and those thin as a usual metal does. For up to three pairs of endings, DFT then relaxes up to 6 Å on each side of the interface, with the rest of the film rigid, and the same atoms of each slab alone. The values are those of the pair with the highest work of separation less the cost of its two cuts, which is the potential's less what the bare slabs gain in DFT. Band edges are the unstrained bulk crystals' in HSE06, plus spin–orbit shifts from r²SCAN in VASP where an element is as heavy as Cu (in a magnet, only with Se, Br, Te or I). They are lined up by the atoms' potentials in each slab's middle, and followed to the interface along any field there. Where a metal's carriers enter r²SCAN's own bands, they are read just behind the relaxed atoms. The crystals were relaxed once beforehand in VASP's r²SCAN+rVV10, and PET-MAD ranked their faces.", "check_against_measurements": {"summary": "The valence offsets were compared with published measurements on 103 pairs, whatever face was measured, and the conduction offsets on 40, many of them derived from measured gaps. They were 0.91 and 0.93 eV off (root mean square). Half of the valence offsets were within 0.38 eV, but 19 missed by over 1 eV, and the worst by 3.9 eV. Sorted afterwards, those with a face that is said to be made neutral by a partly filled plane, or with a warning of a field, did no better than predicting no change, and those with a gap of over 6 eV were about 1.2 eV off. The work and the dipole are unchecked. About a fifth of the library was added after this comparison: most of its magnets, ordered alloys and semimetals, every crystal of over 24 atoms, and those with Pr, Nd or a noble gas.", "properties": {"valence offset": {"bar": "missed, with a mean error in a change of 0.92 eV, against a bar of 0.35 and 1.76 for predicting no change", "least_change_taken_as_resolved": "0.95 eV"}, "conduction offset": {"bar": "missed, with a mean error in a change of 0.70 eV, against a bar of 0.35 and 1.42 for predicting no change", "least_change_taken_as_resolved": "0.95 eV"}}}, "known_limit": "Our DFT code often warns that a k-mesh, which is shifted off Γ, lacks the crystal's symmetry. For 107 bulk crystals with that warning, the HSE06 gaps were within 0.1 eV of VASP's. Its effect on the slabs is untested.", "no_result": "The band edges of bulk ZnTa₂O₆ couldn't be calculated, so no DFT was run on the interface. The electrons did not reach self-consistency.", "run_times": ["r²SCAN+rVV10 potentials and edges of a bulk crystal in our DFT code, 2 runs (2 to 36 atoms): 4 to 16 s each on 16 vCPUs (AMD EPYC, Intel Xeon).", "HSE06 band edges of a bulk crystal in our DFT code (2 atoms): 7 s on 16 vCPUs (AMD EPYC).", "HSE06 band edges of a bulk crystal in our DFT code (36 atoms): 21 s on 60 vCPUs (AMD EPYC).", "structure search with the learned potential PET-MAD and D3 (194 atoms): 601 s on 16 vCPUs (AMD EPYC)."]}